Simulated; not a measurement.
{"series": "Tensile strength of grain boundaries of Cu (fcc) with Ge", "what_changes": "the boundary, and with it the coverage", "about": "These values are gathered from the members' own records, and the series may have further members that aren't given here. A pair of members is compared in the methods that have both. The methods disagree on it if two put it in opposite orders, each by more than any stated margin, and it's otherwise too close to tell if one is within that margin. Signs are counted likewise. A percentage is null where the mean size is within the margin. Agreement between methods doesn't show that they're right.", "quantities": [{"quantity": "the ideal tensile strength, in GPa", "methods_and_checks": ["Plane-wave PAW DFT in VASP 6.6.1 (our patched build, which its runs name), at 0 K, without vibrations or spin–orbit coupling. A periodic bicrystal is stretched along its boundaries' normal, with its width held at the bulk's and no shear strain, and its atoms are relaxed at each step. The strength is the highest normal stress on that path. r²SCAN, PBEsol and RPBE each have a path of their own, on their own lattice and with their own random shaking. The cell is too small for a crack or a dislocation to start locally, so this is an ideal strength, far above a real one. In our tests, other shaking and a finer k-mesh changed 15 strengths of six boundaries by a median 2%, but one by over 10% (Cu with Bi), and moved Cu's stresses before the peak by up to 9% of its strength, and Al's by about 5%. Merely rerunning an Ir boundary that rearranges changed its strength by up to 12%. Doubling the cell's narrow side lowered the strength of Mo's Σ5 (310) by 11%, and made the Σ3 (111) of Mo and W give way sooner too, but didn't change that of NiAl's Σ5 (310). A second code, our DFT code, with the unstretched cell's height and shear relaxed, gave seven r²SCAN strengths from 5% lower to 0.5% higher. This sort passed its lab check, of the sign of a guest's effect in metals, but with no margin. By the median of two or three boundaries, r²SCAN had the right sign for 36 of 37 pairs of guest and metal that mechanical tests find embrittled, and for 4 of 6 that they find strengthened. Three of those six changes are within 2% of zero, and it wrongly has Th weaken Ir by about 30%. Two more pairs had too few values. Most of the measurements are loose, and the strengths' sizes are unchecked."], "members": [{"member": "Σ5 (210)[001] symmetric tilt boundary, at 7.0 atoms per nm²", "note": "In PBEsol, the boundary with Ge left its starting form before its highest stress, as neighbours slid by over 1 Å, so that is a rearranged structure's.", "r²SCAN": 13.8, "PBEsol": 16.8, "RPBE": 10.8}, {"member": "Σ5 (310)[001] symmetric tilt boundary, at 4.9 atoms per nm²", "r²SCAN": 13.8, "PBEsol": 14.8, "RPBE": 10.3}], "agreement": {"margin": 0.8, "all methods": {"on_each_member's_sign": {"agree": 2, "disagree": 0}, "on_each_pair's_order": {"agree": 0, "disagree": 0, "too_close_to_tell": 1}}, "PBEsol against r²SCAN": {"on_each_member's_sign": {"agree": 2, "disagree": 0}, "on_each_pair's_order": {"agree": 0, "disagree": 0, "too_close_to_tell": 1}, "mean_difference": 2.0, "mean_absolute_difference_as_percent_of_the_mean_size": 14.5, "mean_absolute_difference_in_changes_between_members_as_percent_of_their_mean_size": null}, "RPBE against r²SCAN": {"on_each_member's_sign": {"agree": 2, "disagree": 0}, "on_each_pair's_order": {"agree": 0, "disagree": 0, "too_close_to_tell": 1}, "mean_difference": -3.25, "mean_absolute_difference_as_percent_of_the_mean_size": 23.6, "mean_absolute_difference_in_changes_between_members_as_percent_of_their_mean_size": null}}}, {"quantity": "its change from that of the clean boundary, in per cent", "methods_and_checks": ["Plane-wave PAW DFT in VASP 6.6.1 (our patched build, which its runs name), at 0 K, without vibrations or spin–orbit coupling. A periodic bicrystal is stretched along its boundaries' normal, with its width held at the bulk's and no shear strain, and its atoms are relaxed at each step. The strength is the highest normal stress on that path. r²SCAN, PBEsol and RPBE each have a path of their own, on their own lattice and with their own random shaking. The cell is too small for a crack or a dislocation to start locally, so this is an ideal strength, far above a real one. In our tests, other shaking and a finer k-mesh changed 15 strengths of six boundaries by a median 2%, but one by over 10% (Cu with Bi), and moved Cu's stresses before the peak by up to 9% of its strength, and Al's by about 5%. Merely rerunning an Ir boundary that rearranges changed its strength by up to 12%. Doubling the cell's narrow side lowered the strength of Mo's Σ5 (310) by 11%, and made the Σ3 (111) of Mo and W give way sooner too, but didn't change that of NiAl's Σ5 (310). A second code, our DFT code, with the unstretched cell's height and shear relaxed, gave seven r²SCAN strengths from 5% lower to 0.5% higher. This sort passed its lab check, of the sign of a guest's effect in metals, but with no margin. By the median of two or three boundaries, r²SCAN had the right sign for 36 of 37 pairs of guest and metal that mechanical tests find embrittled, and for 4 of 6 that they find strengthened. Three of those six changes are within 2% of zero, and it wrongly has Th weaken Ir by about 30%. Two more pairs had too few values. Most of the measurements are loose, and the strengths' sizes are unchecked."], "members": [{"member": "Σ5 (210)[001] symmetric tilt boundary, at 7.0 atoms per nm²", "note": "In PBEsol, the boundary with Ge left its starting form before its highest stress, as neighbours slid by over 1 Å, so that is a rearranged structure's.", "r²SCAN": -27.9, "PBEsol": -21.6, "RPBE": -27.2}, {"member": "Σ5 (310)[001] symmetric tilt boundary, at 4.9 atoms per nm²", "r²SCAN": -21.0, "PBEsol": -20.5, "RPBE": -19.1}], "agreement": {"margin": 10.0, "all methods": {"on_each_member's_sign": {"agree": 2, "disagree": 0}, "on_each_pair's_order": {"agree": 0, "disagree": 0, "too_close_to_tell": 1}}, "PBEsol against r²SCAN": {"on_each_member's_sign": {"agree": 2, "disagree": 0}, "on_each_pair's_order": {"agree": 0, "disagree": 0, "too_close_to_tell": 1}, "mean_difference": 3.4, "mean_absolute_difference_as_percent_of_the_mean_size": 13.9, "mean_absolute_difference_in_changes_between_members_as_percent_of_their_mean_size": null}, "RPBE against r²SCAN": {"on_each_member's_sign": {"agree": 2, "disagree": 0}, "on_each_pair's_order": {"agree": 0, "disagree": 0, "too_close_to_tell": 1}, "mean_difference": 1.3, "mean_absolute_difference_as_percent_of_the_mean_size": 5.3, "mean_absolute_difference_in_changes_between_members_as_percent_of_their_mean_size": null}}}]}